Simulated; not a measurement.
{"reaction": "Al(CH3)2Cl + GeH2 → Al(GeH2Cl)(CH3)2", "what": "Insertion in the gas: GeH2 inserts into the Al–Cl bond.", "about": "One reaction of two uncharged molecules in the gas. The first is a precursor for atomic layer or chemical vapour deposition, a fragment of one or the product of its earlier exchanges, and the other a co-reactant, etchant, by-product or radical that it may meet. Such reactions run where doses overlap, and are only analogues of those on a surface. The reaction was listed by rule, so the same pair may react faster in another way, and its molecules may never have been made. Each is taken as a monomer, though some, such as BH3 and many of Al's, dimerise. Formulas show which atoms are joined, and no multiple bonds.", "method": {"program": "PySCF 2.15.1, in Gaussian basis sets with density fitting. Elements beyond Kr have scalar-relativistic core potentials, and lighter ones no relativity.", "search": "The learned potential OrbMol-v2 searched each molecule's shapes, conformers and spins. It sought the path from random guesses with the bonds half made, and by drawing the free molecules together, and followed each saddle down on both sides. Isomers of one complex are taken to interconvert freely.", "structures": "The lowest few forms of each molecule and the lowest path's saddles were relaxed in ωB97X-D3(BJ), in def2-TZVP with def2-SVP on C and H. So were that path's intermediates, and the reactants' complex and the deepest one where the potential binds them by over 34 kJ/mol, in one whole spin. That functional also gave the harmonic vibrations (by finite differences), the dipoles, the Mayer bond orders and the Hirshfeld charges, whose free atoms are spherical, spin-restricted Hartree–Fock ones.", "energies": "Single points on those structures in def2-TZVPD, with no counterpoise correction. ωB97M-V is the main method, and each molecule has the spin that is lowest in it. Open shells are unrestricted, and so is a singlet saddle, pair's complex or molecule with a partly filled d shell, where ωB97X-D3(BJ) finds that lower. Those states were tested for stability only in that functional, from which the others start. The d⁰ molecules of Cr, Ru and Os were tested too, unless a doubt says otherwise, but are taken as open shells only where all four functionals prefer that by 8 kJ/mol or more, since exact exchange favours it. Other singlet molecules are restricted and untested. r²SCAN has no exact exchange, and usually puts barriers too low. Spin–orbit coupling is left out, but for the levels of free O, OH and halogen atoms, which are from separate first-order PBE0 runs in our DFT code.", "CCSD(T)": "On restricted Hartree–Fock orbitals with a frozen core, in def2-TZVPP, plus MP2's change on going to def2-QZVPP. It isn't extrapolated to a complete basis. Transition metals' outer s and p shells, and the d shells of Ga to Br and In to I, are correlated in these valence bases with no counterpoise correction, which overbinds their saddles and complexes (by up to 26 kJ/mol, or 39%, in a few tests in MP2).", "thermal_terms": "Ideal gases at 1 bar, of rigid rotors with unscaled harmonic vibrations, each in one conformer. The entropy of modes under about 100 cm⁻¹ is damped by Grimme's formula. All the methods share these terms.", "rates": "Transition-state theory from the free reactants over each saddle, with Eckart's tunnelling. That is in series with their meeting, as hard spheres 5 Å across, and with the products' parting, by detailed balance with such a meeting (or for a single product, with its falling apart at kT/h). They're forward rates, in the limit of high pressure, with any complex in a steady state. An error of 10 kJ/mol changes one eightfold at 300 °C. The shared entropies' error can be tenfold too, and isn't in the spread."}, "known_errors": ["Against measurements on small molecules, ωB97M-V missed three of our five marks. Its reaction enthalpies are off by 7 kJ/mol on average (8%) in 27 cases with no transition metal, which passed, and by 20 (24%) in 14 with one, which missed. Its 16 rates of abstraction are off threefold on average, which passed. Its 12 other rates are off twentyfold, and their changes between like cases by 106%, which missed. The worst are its only two of transition metals: Ti(NMe2)4 with NH3 is ten million times too slow, for no known reason, and Fe(CO)4 with H2, which changes spin, 20,000 times too fast. Its 20 activation energies are off by 7 kJ/mol (42%), which missed. In that order CCSD(T), which lacks that Ti case, is off by 6%, 16%, elevenfold, eightfold and 21%. Four more cases have no calculated rate. Nearly all the rates are of silanes and germanes, and none is of Mo, W, Ru, Rh or Ir, nor of an exchange between centres, a silylation, an addition to an oxo or a transfer of O.", "In 47 random cases with a rate, most of them small, a separate search from other random starts gave one over ten times higher in 1 (2%), by 300,000 times, and over ten times lower in 2.", "DFT refines only the potential's lowest saddle for a stage, unless that fails. "], "molecules": {"Al(CH3)2Cl": {"spin": "singlet", "reacting_bonds": ["Al–Cl 2.11 Å, order 1.14"], "charges_e": ["Al +0.58"], "dipole_D": 2.18, "symmetry_number": 2}, "GeH2": {"spin": "singlet", "dipole_D": 0.05, "symmetry_number": 2}, "Al(GeH2Cl)(CH3)2": {"spin": "singlet", "reacting_bonds": ["Al–Ge 2.46 Å, order 0.69", "Ge–Cl 2.38 Å, order 0.59"], "charges_e": ["Al +0.41", "Ge +0.17"], "dipole_D": 1.41, "symmetry_number": 1}}, "the_parted_bond_in_the_product": "Al–Cl 2.36 Å, order 0.59", "reaction_enthalpy_at_298_K_kJ_mol": {"ωB97M-V": -104.0, "PW6B95-D3(BJ)": -114.8, "PBE0-D3(BJ)": -124.6, "r²SCAN-D4": -127.3, "CCSD(T)": -109.0, "range": "23.3 kJ/mol, 20% of their mean size", "signs": "agree"}, "of_which_zero_point_kJ_mol": 13.7, "reaction_entropy_at_298_K_J_mol_K": -160.5, "ωB97M-V_reaction_free_energy_at_1_bar_kJ_mol": {"100 °C": -44.1, "200 °C": -28.2, "300 °C": -12.6, "400 °C": 2.8}, "paths": [{"whole_spin": "singlet", "tries": 64, "path": "The lowest found. A lower one may exist.", "stages": [{"no_barrier": "On the potential the free reactants can fall together into the product with no barrier. ωB97X-D3(BJ) single points at 24 places on that approach, from +1 to -144 kJ/mol over those molecules in their lowest spins, show none over 4 kJ/mol, though one between two of them wouldn't show, and that functional and basis tend to bind more than ωB97M-V does."}], "lowest_complexes_found": [{"what": "the reactants' complex", "enthalpy_over_the_free_reactants_at_298_K_kJ_mol": {"ωB97M-V": -103.7, "PW6B95-D3(BJ)": -115.8, "PBE0-D3(BJ)": -121.5, "r²SCAN-D4": -126.6, "range": "22.9 kJ/mol, 20% of their mean size", "signs": "agree"}, "entropy_at_298_K_J_mol_K": -168.6, "parting": ["Al–Cl 2.11 Å, order 1.16"], "forming": ["Al–Ge 2.61 Å, order 0.41", "Ge–Cl 4.00 Å, order 0.00"], "other_bonds_between_the_two": ["Al–H 1.74 Å, order 0.43", "C–Ge 2.19 Å, order 0.62"], "charge_on_the_first_reactants_atoms_e": 0.02}]}], "rates": {"no_saddle": "The methods enter only by the reaction's free energy, so their agreement says nothing of the rate's error.", "°C": [100, 200, 300, 400], "log10_rate_constant_cm3_per_molecule_and_s": {"hard spheres": [-9.5, -9.4, -9.4, -9.3]}, "ωB97M-V_log10_chance_per_collision": [0.0, 0.0, 0.0, 0.0], "ωB97M-V_limited_at_300_°C_by": "the reactants' meeting, so this is only a ceiling, and the need to line up can make the real rate far lower"}, "doubts": ["A single product has to lose its energy in collisions, so at a reactor's low pressure the rate can be far lower, or the product may fall apart in another way."], "notes_on_the_results": {"doubts": ["In the product the parted bond is only 0.25 Å longer than it was, so some of it remains, as a bridge or as in a σ complex."]}, "run_times": ["search over shapes, conformers and spins, with the learned potential OrbMol-v2, 3 runs (3 to 13 atoms): 9 to 38 s each on 4 vCPUs (AMD EPYC, Intel Xeon).", "ωB97X-D3(BJ) relaxations and vibrations, and single points in four functionals, in PySCF, 2 runs (3 to 10 atoms): 19 to 141 s each on 4 vCPUs (AMD EPYC).", "ωB97X-D3(BJ) relaxations and vibrations, and single points in four functionals, in PySCF (13 atoms): 550 s on 8 vCPUs (AMD EPYC).", "search for a reaction's path, with the learned potential OrbMol-v2 (13 atoms): 239 s on 16 vCPUs (AMD EPYC).", "ωB97X-D3(BJ) single points along a path, in PySCF (13 atoms): 100 s on 8 vCPUs (AMD EPYC).", "ωB97X-D3(BJ) relaxation of a complex, its vibrations, and single points in four functionals, in PySCF (13 atoms): 461 s on 8 vCPUs (Intel Xeon).", "CCSD(T) in a triple-zeta basis, and MP2 in that and a quadruple-zeta one, in PySCF (10 atoms): 167 s on 8 vCPUs (AMD EPYC).", "CCSD(T) in a triple-zeta basis, and MP2 in that and a quadruple-zeta one, in PySCF (3 atoms): 7 s on 4 vCPUs (AMD EPYC).", "CCSD(T) in a triple-zeta basis, and MP2 in that and a quadruple-zeta one, in PySCF (13 atoms): 1,755 s on 16 vCPUs (AMD EPYC)."]}